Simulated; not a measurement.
{"subject": "Diffusion of O along the Σ5 (001) twist boundary of W (bcc)", "series": ["Solutes and the host's own atoms diffusing along the Σ5 (001) twist boundary of W (bcc), in which the moving element changes", "Diffusion of O along grain boundaries of W (bcc), in which the boundary changes", "Diffusion of O along the Σ5 (001) twist boundary of metals, in which the host changes"], "method": "Plane-wave PAW r²SCAN, at a cutoff of 540 eV, with no spin–orbit coupling, zero-point energy, tunnelling or entropy. The periodic cell has 164 sites and one defect, 10.0 Å from its images. Its size is fixed, as are the atoms at its second boundary, 13.9 Å away on one side and 12.6 Å on the other side. The perfect crystal's cell has 128 sites, and meshes that are about as dense. A learned potential proposed the defect's forms and the hops between them, some of several atoms at once, within about 4.5 Å of the boundary. An optimiser of ours then relaxed on r²SCAN's forces the forms that might be lowest, and the forms and saddles of the lowest routes, aiming at 0.03 eV/Å, on 4 k-points and with a Gaussian smearing of 0.25 eV. Those runs had no spin. Hops in which atoms pass from site to site in a ring round the cell were left out. Each relaxed hop was traced from end to end, in steps that move no atom by more than about 1 Å, so a short one may have no points but its ends and its top. No frequencies were calculated. Each energy is a single point on 23 k-points, with a search for lower electronic states, extrapolated from a smearing of 0.15 eV. There the program solves a few k-points and interpolates to the rest, and the search's trials take a coarser mesh. The other methods are such single points on r²SCAN's deciding structures, on 23 k-points, scaled to their own volume of W: PBEsol (510 eV, lengths × 0.9952) and RPBE (510 eV, lengths × 1.0091). Lengths, charges and moments are r²SCAN's. A route is a chain of hops that carries O on without end, at least partly along the named direction, and its migration barrier is its highest point over that defect's lowest form. Each activation energy counts from the lowest state in its own cell, so where the boundary binds the mover it can have a higher one than the crystal and still carry more. An activation energy adds the cost of forming that defect from the lowest state of O in the same cell, with the host's atoms taken from or given to the perfect crystal. O was made to travel only as an interstitial.", "known_errors": "In random cases without a gap, a second search, twice as hard and on another potential, changed the easiest direction's value by 0.03 eV on average (2% of the mean value), and by over 0.1 eV in 4 of 32, and the other direction's by 0.02 eV on average (1% of the mean value), and by over 0.1 eV in 3 of 32. In tests, mostly of metals' grain boundaries, a new search in a cell of about twice the area changed the easiest direction's value by 0.15 eV on average (8% of the mean value), and by over 0.1 eV in 7 of 12, and the other direction's by 0.13 eV on average (6% of the mean value), and by over 0.1 eV in 3 of 11. One ordered boundary or interface at 0 K isn't a real one, which is more disordered and has many routes.", "lab_check": "This sort missed its lab check, of activation energies in metals. Differences between guests in one metal were off by 0.41 eV, or 148% of their measured size. Differences between metals' self-diffusion were off by 0.50 eV, or 54% of their measured size. Most guests' measurements are of the triple product, which includes segregation, and were compared with the route's top over the guest in the perfect crystal. The median of three of our higher-energy boundaries stood for a polycrystal. Each was taken in its easiest direction, though a real polycrystal needs the harder ones too.", "clean_boundary": {"method": "r²SCAN", "crystal": "bcc", "sigma": 5, "disorientation_deg": 36.87, "energy_J_m2": 3.017, "excess_volume_A": 0.27, "work_of_separation_J_m2": 5.6, "roomiest_hole_radius_A": 2.18, "roomiest_hole_radius_in_the_bulk_A": 1.77, "repeat_in_coincidence_cells": 1, "found_by": "A search of 3,122 trials on interatomic potentials, ranked by the learned PET-MAD, varied the grains' slide, the boundary's number of atoms and its repeat, at the crystal's composition. r²SCAN relaxed the lowest candidates, and this is the lowest of those that ended soundly, or the simplest that ties with it. Another form lies within 3% of its energy."}, "in_the_perfect_crystal": [{"defect": "O on a site", "searched": {"PET-MAD": {"starts": 5, "forms": 1}, "r²SCAN": {"forms": 1}}, "forms": [{"form": "A", "O": {"neighbours_A": {"W": [2.05, 2.21, 2.21, 2.21, 2.21]}, "next_atom_beyond_those_A": 3.44, "Voronoi_volume_A3": 13.7, "from_the_nearest_W_site_A": 1.29, "Bader_charge_e": -1.23}, "over_the_lowest_form_eV": {"r²SCAN": 0.0}}], "lowest_form_over_the_lowest_state_of_O_here_eV": {"r²SCAN": 0.28, "PBEsol": 0.25, "RPBE": 0.18}}, {"defect": "O as an interstitial", "searched": {"PET-MAD": {"starts": 22, "forms": 2, "paths": 61}, "r²SCAN": {"forms": 1, "paths": 6, "further_tops_looked_at": 6}}, "forms": [{"form": "A", "O": {"neighbours_A": {"W": [1.95, 1.95, 1.95, 1.96]}, "next_atom_beyond_those_A": 2.91, "Voronoi_volume_A3": 10.2, "Bader_charge_e": -1.31}, "over_the_lowest_form_eV": {"r²SCAN": 0.0}}], "lowest_form_over_the_lowest_state_of_O_here_eV": {"r²SCAN": 0.0, "PBEsol": 0.0, "RPBE": 0.0}, "main_hops": [{"hop": 1, "between_forms": ["A", "A"], "atoms_that_move_A": [["O", 1.12]], "O_at_the_top": {"neighbours_A": {"W": [1.92, 1.92, 2.01, 2.27, 2.28]}, "next_atom_beyond_those_A": 2.69, "Voronoi_volume_A3": 10.0, "Bader_charge_e": -1.32}, "top_over_its_two_ends_eV": {"r²SCAN": [0.17, 0.17]}, "top_over_the_lowest_form_eV": {"r²SCAN": 0.17}}], "lowest_route_in_any_direction": {"hops_in_a_repeat": 3, "repeat_A": 2.74, "highest_hop": 1, "migration_barrier_eV": {"r²SCAN": 0.17, "PBEsol": 0.2, "RPBE": 0.21}}}], "at_the_boundary": [{"defect": "O on a site", "searched": {"PET-MAD": {"starts": 42, "forms": 26}, "r²SCAN": {"forms": 4}}, "forms": [{"form": "A", "O": {"height_A": 0.8, "neighbours_A": {"W": [2.11, 2.15, 2.16, 2.23, 2.41]}, "next_atom_beyond_those_A": 3.22, "Voronoi_volume_A3": 14.2, "from_the_nearest_W_site_A": 1.54, "Bader_charge_e": -1.24}, "over_the_lowest_form_eV": {"r²SCAN": 0.0}}], "lowest_form_over_the_lowest_state_of_O_here_eV": {"r²SCAN": 1.21, "PBEsol": 1.24, "RPBE": 1.02}}, {"defect": "O as an interstitial", "searched": {"PET-MAD": {"starts": 224, "forms": 92, "paths": 819}, "r²SCAN": {"forms": 12, "paths": 9, "further_tops_looked_at": 16}}, "forms": [{"form": "A", "O": {"height_A": 0.16, "neighbours_A": {"W": [2.23, 2.23, 2.26, 2.27, 2.27, 2.43, 2.46]}, "next_atom_beyond_those_A": 3.58, "Voronoi_volume_A3": 11.4, "Bader_charge_e": -1.28}, "over_the_lowest_form_eV": {"r²SCAN": 0.0}}, {"form": "B", "O": {"height_A": 1.24, "neighbours_A": {"W": [1.99, 2.0, 2.06, 2.06]}, "next_atom_beyond_those_A": 3.01, "Voronoi_volume_A3": 12.4, "Bader_charge_e": -1.27}, "over_the_lowest_form_eV": {"r²SCAN": 0.54}}, {"form": "C", "O": {"height_A": 0.37, "neighbours_A": {"W": [1.98, 2.03, 2.03, 2.09]}, "next_atom_beyond_those_A": 2.82, "Voronoi_volume_A3": 11.8, "Bader_charge_e": -1.27}, "over_the_lowest_form_eV": {"r²SCAN": 0.56}}, {"form": "D", "O": {"height_A": 0.37, "neighbours_A": {"W": [1.98, 2.03, 2.03, 2.09]}, "next_atom_beyond_those_A": 2.82, "Voronoi_volume_A3": 11.8, "Bader_charge_e": -1.27}, "over_the_lowest_form_eV": {"r²SCAN": 0.57}}, {"form": "E", "O": {"height_A": 0.43, "neighbours_A": {"W": [2.06, 2.07, 2.12, 2.2, 2.26]}, "next_atom_beyond_those_A": 2.97, "Voronoi_volume_A3": 11.6, "Bader_charge_e": -1.3}, "over_the_lowest_form_eV": {"r²SCAN": 0.75}}, {"form": "F", "O": {"height_A": 1.17, "neighbours_A": {"W": [1.97, 2.01, 2.05, 2.11]}, "next_atom_beyond_those_A": 2.84, "Voronoi_volume_A3": 12.3, "Bader_charge_e": -1.27}, "over_the_lowest_form_eV": {"r²SCAN": 0.82}}], "lowest_form_over_the_lowest_state_of_O_here_eV": {"r²SCAN": 0.0, "PBEsol": 0.0, "RPBE": 0.0}, "main_hops": [{"hop": 1, "between_forms": ["D", "A"], "atoms_that_move_A": [["O", 1.54]], "O_at_the_top": {"height_A": 0.28, "neighbours_A": {"W": [2.0, 2.02, 2.1, 2.25]}, "next_atom_beyond_those_A": 2.74, "Voronoi_volume_A3": 11.8, "Bader_charge_e": -1.25}, "top_over_its_two_ends_eV": {"r²SCAN": [0.25, 0.81]}, "top_over_the_lowest_form_eV": {"r²SCAN": 0.81}}, {"hop": 2, "between_forms": ["C", "E"], "atoms_that_move_A": [["O", 1.72]], "O_at_the_top": {"height_A": 0.19, "neighbours_A": {"W": [2.03, 2.04, 2.07, 2.22]}, "next_atom_beyond_those_A": 2.64, "Voronoi_volume_A3": 12.2, "Bader_charge_e": -1.27}, "top_over_its_two_ends_eV": {"r²SCAN": [0.35, 0.16]}, "top_over_the_lowest_form_eV": {"r²SCAN": 0.91}}, {"hop": 3, "between_forms": ["D", "B"], "atoms_that_move_A": [["O", 2.66], ["W", 1.03]], "O_at_the_top": {"height_A": 0.74, "neighbours_A": {"W": [2.02, 2.05, 2.05, 2.26]}, "next_atom_beyond_those_A": 2.64, "Voronoi_volume_A3": 12.3, "Bader_charge_e": -1.27}, "top_over_its_two_ends_eV": {"r²SCAN": [0.44, 0.47]}, "top_over_the_lowest_form_eV": {"r²SCAN": 1.01}}, {"hop": 4, "between_forms": ["E", "F"], "atoms_that_move_A": [["O", 1.92]], "O_at_the_top": {"height_A": 0.75, "neighbours_A": {"W": [2.01, 2.05, 2.06, 2.28]}, "next_atom_beyond_those_A": 2.63, "Voronoi_volume_A3": 12.3, "Bader_charge_e": -1.27}, "top_over_its_two_ends_eV": {"r²SCAN": [0.26, 0.2]}, "top_over_the_lowest_form_eV": {"r²SCAN": 1.02}}], "lowest_route_along_[310]": {"hops_in_a_repeat": 8, "repeat_A": {"[310]": 5.01, "[-130]": 5.01}, "highest_hop": 4, "migration_barrier_eV": {"r²SCAN": 1.02, "PBEsol": 1.01, "RPBE": 0.86}}, "lowest_route_along_[-130]": {"hops_in_a_repeat": 8, "repeat_A": {"[310]": 5.01, "[-130]": 5.01}, "highest_hop": 4, "migration_barrier_eV": {"r²SCAN": 1.02, "PBEsol": 1.01, "RPBE": 0.86}}}], "result": {"in the perfect crystal": {"carried_in_r²SCAN_by": "O as an interstitial", "activation_energy_eV": {"r²SCAN": 0.17, "PBEsol": 0.2, "RPBE": 0.21}}, "along [310]": {"carried_in_r²SCAN_by": "O as an interstitial", "activation_energy_eV": {"r²SCAN": 1.02, "PBEsol": 1.01, "RPBE": 0.86}}, "along [-130]": {"carried_in_r²SCAN_by": "O as an interstitial", "activation_energy_eV": {"r²SCAN": 1.02, "PBEsol": 1.01, "RPBE": 0.86}}, "segregation_energy_eV_negative_if_bound": {"r²SCAN": -3.32, "PBEsol": -3.1, "RPBE": -2.9}, "easiest_top_over_the_lowest_state_in_the_perfect_crystal_eV": {"r²SCAN": -2.3, "PBEsol": -2.09, "RPBE": -2.04}, "easiest_direction_less_the_perfect_crystal_eV": {"r²SCAN": 0.85, "PBEsol": 0.81, "RPBE": 0.65}, "agreement": "The methods agree on the sign. In r²SCAN, PBEsol and RPBE the activation energy is higher along the boundary. They span 0.20 eV, or 24% of the largest.", "with_the_segregation_energy_counted": {"about": "That difference plus the segregation energy is the change in the activation energy of the flux of O, while it's dilute and in equilibrium with the perfect crystal. A strongly bound one soon fills its sites, and then gains less.", "easiest_direction_less_the_perfect_crystal_eV": {"r²SCAN": -2.47, "PBEsol": -2.3, "RPBE": -2.24}, "agreement": "The methods agree on the sign. In r²SCAN, PBEsol and RPBE that flux has a lower activation energy along the boundary. They span 0.23 eV, or 9% of the largest."}, "log10_rates": {"about": "The common logarithm of (kT/h) exp(−E/kT), per second, with that activation energy as E. The prefactor is assumed, and entropies and correlation are left out, so it may be off by a few powers of ten.", "at_100_C": {"easiest direction": {"r²SCAN": -0.9, "PBEsol": -0.8, "RPBE": 1.3, "spread": 2.2}, "perfect crystal": {"r²SCAN": 10.6, "PBEsol": 10.2, "RPBE": 10.1, "spread": 0.5}}, "at_400_C": {"easiest direction": {"r²SCAN": 5.5, "PBEsol": 5.6, "RPBE": 6.7, "spread": 1.2}, "perfect crystal": {"r²SCAN": 11.9, "PBEsol": 11.6, "RPBE": 11.6, "spread": 0.3}}}}, "structures": {"of": "O as an interstitial, at the boundary, relaxed in r²SCAN", "cell_A": [[10.0212, 0.0, 0.0], [0.0, 10.0212, 0.0], [-1.0159, -0.998, 26.5271]], "boundary_at_z_A": 13.26, "symbols": "W W W W W W W W W W W W W W W W W W W W W W W W W W W W W W W W W W W W W W W W W W W W W W W W W W W W W W W W W W W W W W W W W W W W W W W W W W W W W W W W W W W W W W W W W W W W W W W W W W W W W W W W W W W W W W W W W W W W W W W W W W W W W W W W W W W W W W W W W W W W W W W W W W W W W W W W W W W W W W W W W W W W O", "lowest_form_A": [[3.92, 2.61, 0.4], [5.11, -0.62, 0.41], [2.42, -0.07, 0.87], [6.6, 2.07, 0.87], [4.51, -4.01, 0.87], [4.86, 0.54, 24.97], [2.14, -0.53, 24.98], [2.71, -3.55, 25.26], [4.3, 3.55, 25.27], [6.58, -1.28, 25.9], [5.44, -3.73, 25.91], [8.94, 7.62, 0.4], [10.12, 4.39, 0.41], [7.43, 4.94, 0.87], [11.61, 7.08, 0.87], [9.52, 1.0, 0.87], [9.87, 5.56, 24.97], [7.15, 4.48, 24.98], [7.72, 1.46, 25.26], [9.31, 8.56, 25.27], [11.58, 3.73, 25.9], [10.45, 1.28, 25.91], [7.5, -0.05, 2.28], [6.52, -2.96, 2.29], [3.54, -2.0, 2.36], [5.48, 4.0, 2.37], [4.51, 1.0, 2.44], [5.52, -1.0, 3.89], [3.5, 3.0, 3.9], [4.51, -4.01, 3.93], [6.53, 2.0, 3.95], [2.48, 0.0, 3.95], [7.52, -0.01, 5.49], [3.51, -2.0, 5.51], [6.51, -3.0, 5.5], [5.51, 4.01, 5.51], [4.51, 1.0, 5.53], [5.51, -1.0, 7.08], [4.51, -4.01, 7.09], [6.51, 2.0, 7.09], [3.5, 3.0, 7.08], [2.5, 0.0, 7.1], [7.52, -0.0, 8.65], [3.5, -2.0, 8.66], [0.5, -1.01, 8.65], [6.51, -3.0, 8.69], [4.5, 1.0, 8.7], [5.52, -1.0, 10.22], [4.52, -4.0, 10.23], [6.48, 2.0, 10.22], [3.49, 2.96, 10.28], [2.52, 0.04, 10.28], [0.5, -1.01, 11.73], [3.42, -2.06, 11.75], [7.61, 0.05, 11.73], [4.72, 0.85, 11.97], [6.34, -2.83, 11.96], [3.52, 2.78, 13.28], [2.48, 0.23, 13.28], [4.52, -4.41, 13.67], [6.16, 2.64, 13.93], [6.74, -0.45, 14.14], [4.27, -1.57, 14.15], [4.84, 0.68, 15.5], [6.2, -2.69, 15.46], [1.97, -0.59, 15.7], [4.03, 3.6, 15.7], [3.0, -3.5, 15.72], [6.97, -0.49, 17.16], [5.0, -4.5, 17.21], [6.0, 2.5, 17.21], [3.0, 1.51, 17.24], [4.05, -1.5, 17.18], [5.0, 0.51, 18.76], [6.01, -2.5, 18.76], [4.0, 3.52, 18.8], [3.0, -3.5, 18.79], [2.01, -0.51, 18.8], [1.0, -2.51, 20.34], [7.0, -0.49, 20.34], [5.01, -4.51, 20.35], [3.0, 1.51, 20.37], [4.01, -1.5, 20.36], [6.01, -2.5, 21.93], [4.98, 0.5, 21.93], [3.0, -3.49, 21.94], [4.0, 3.5, 21.94], [2.03, -0.49, 21.94], [1.0, -2.5, 23.44], [4.97, -4.56, 23.45], [7.04, -0.45, 23.45], [2.89, 1.62, 23.6], [4.11, -1.61, 23.6], [12.51, 4.96, 2.28], [11.54, 2.06, 2.29], [8.55, 3.02, 2.36], [10.5, 9.01, 2.37], [9.52, 6.01, 2.44], [10.53, 4.01, 3.89], [8.51, 8.01, 3.89], [9.52, 1.0, 3.93], [11.54, 7.01, 3.94], [7.5, 5.01, 3.95], [12.53, 5.0, 5.5], [8.52, 3.01, 5.51], [11.52, 2.01, 5.5], [10.52, 9.02, 5.51], [9.52, 6.01, 5.53], [10.52, 4.01, 7.08], [9.52, 1.0, 7.08], [11.52, 7.01, 7.09], [8.52, 8.01, 7.08], [7.51, 5.02, 7.1], [12.53, 5.01, 8.66], [8.51, 3.01, 8.65], [5.5, 4.01, 8.65], [11.52, 2.01, 8.69], [9.52, 6.0, 8.7], [10.51, 4.0, 10.23], [9.54, 1.01, 10.22], [11.51, 7.01, 10.24], [8.51, 7.98, 10.27], [7.52, 5.04, 10.28], [5.5, 4.02, 11.73], [8.41, 2.95, 11.73], [12.6, 5.07, 11.75], [9.69, 5.84, 11.97], [11.32, 2.15, 11.97], [8.58, 7.78, 13.29], [7.44, 5.26, 13.3], [9.86, 0.37, 13.93], [11.51, 7.41, 13.67], [11.76, 4.58, 14.15], [9.28, 3.47, 14.14], [9.82, 5.71, 15.46], [11.18, 2.33, 15.49], [6.96, 4.45, 15.7], [9.06, 8.59, 15.7], [8.01, 1.51, 15.69], [11.97, 4.51, 17.17], [10.02, 0.51, 17.21], [11.02, 7.5, 17.21], [8.01, 6.52, 17.24], [9.05, 3.5, 17.16], [10.01, 5.51, 18.76], [11.02, 2.5, 18.76], [9.01, 8.53, 18.79], [8.01, 1.51, 18.78], [7.02, 4.5, 18.79], [6.01, 2.51, 20.35], [12.01, 4.52, 20.34], [10.02, 0.5, 20.35], [8.01, 6.52, 20.38], [9.02, 3.51, 20.36], [11.02, 2.51, 21.93], [9.98, 5.51, 21.93], [8.01, 1.52, 21.93], [9.01, 8.51, 21.94], [7.04, 4.52, 21.94], [6.01, 2.51, 23.44], [9.98, 0.46, 23.45], [12.05, 4.56, 23.45], [7.9, 6.63, 23.61], [9.12, 3.4, 23.6], [8.01, 1.5, 13.42]], "top_of_the_easiest_route_A": [[3.92, 2.61, 0.4], [5.11, -0.62, 0.41], [2.42, -0.07, 0.87], [6.6, 2.07, 0.87], [4.51, -4.01, 0.87], [4.86, 0.54, 24.97], [2.14, -0.53, 24.98], [2.71, -3.55, 25.26], [4.3, 3.55, 25.27], [6.58, -1.28, 25.9], [5.44, -3.73, 25.91], [8.94, 7.62, 0.4], [10.12, 4.39, 0.41], [7.43, 4.94, 0.87], [11.61, 7.08, 0.87], [9.52, 1.0, 0.87], [9.87, 5.56, 24.97], [7.15, 4.48, 24.98], [7.72, 1.46, 25.26], [9.31, 8.56, 25.27], [11.58, 3.73, 25.9], [10.45, 1.28, 25.91], [7.51, -0.06, 2.28], [6.53, -2.96, 2.28], [3.54, -2.0, 2.36], [5.49, 3.99, 2.36], [4.51, 0.99, 2.43], [5.52, -1.02, 3.88], [3.51, 2.99, 3.89], [4.52, -4.02, 3.93], [6.54, 1.98, 3.94], [2.5, -0.01, 3.94], [7.53, -0.03, 5.48], [3.52, -2.02, 5.5], [6.52, -3.02, 5.49], [5.52, 3.99, 5.5], [4.52, 0.98, 5.53], [5.52, -1.03, 7.07], [4.53, -4.04, 7.07], [6.52, 1.97, 7.08], [3.52, 2.97, 7.08], [2.52, -0.02, 7.1], [7.54, -0.04, 8.64], [3.52, -2.03, 8.65], [0.52, -1.03, 8.64], [6.53, -3.04, 8.66], [4.53, 0.96, 8.7], [5.54, -1.06, 10.22], [4.54, -4.04, 10.21], [6.51, 1.94, 10.21], [3.51, 2.92, 10.28], [2.54, 0.02, 10.3], [0.51, -1.04, 11.71], [3.46, -2.09, 11.75], [7.63, 0.01, 11.74], [4.83, 0.75, 12.08], [6.42, -2.97, 11.84], [3.57, 2.76, 13.26], [2.42, 0.3, 13.21], [4.41, -4.31, 13.6], [6.23, 2.55, 13.97], [6.8, -0.41, 14.15], [4.12, -1.43, 14.14], [4.88, 0.68, 15.54], [6.02, -2.5, 15.67], [1.93, -0.52, 15.67], [4.04, 3.64, 15.68], [2.96, -3.47, 15.71], [6.95, -0.45, 17.22], [4.98, -4.45, 17.24], [6.0, 2.55, 17.21], [3.0, 1.55, 17.22], [4.0, -1.45, 17.22], [4.98, 0.54, 18.78], [5.99, -2.47, 18.8], [3.98, 3.55, 18.8], [2.97, -3.47, 18.8], [1.98, -0.47, 18.8], [0.98, -2.48, 20.35], [6.99, -0.46, 20.36], [4.99, -4.48, 20.36], [2.98, 1.54, 20.37], [3.99, -1.47, 20.38], [5.99, -2.48, 21.95], [4.96, 0.52, 21.94], [2.98, -3.48, 21.94], [3.99, 3.52, 21.94], [2.02, -0.47, 21.95], [0.99, -2.49, 23.45], [4.96, -4.54, 23.46], [7.03, -0.44, 23.46], [2.89, 1.63, 23.61], [4.1, -1.6, 23.61], [12.52, 4.95, 2.28], [11.54, 2.04, 2.28], [8.55, 3.01, 2.36], [10.5, 9.0, 2.36], [9.53, 6.0, 2.43], [10.54, 4.0, 3.88], [8.52, 8.0, 3.89], [9.53, 0.99, 3.93], [11.55, 6.99, 3.94], [7.51, 5.0, 3.94], [12.54, 4.98, 5.48], [8.53, 2.98, 5.49], [11.53, 1.99, 5.49], [10.53, 9.0, 5.5], [9.53, 5.99, 5.52], [10.54, 3.98, 7.04], [9.54, 0.97, 7.07], [11.54, 6.99, 7.08], [8.53, 7.98, 7.07], [7.53, 4.99, 7.07], [12.56, 4.98, 8.63], [8.52, 2.97, 8.62], [5.52, 3.97, 8.64], [11.54, 1.97, 8.68], [9.54, 5.98, 8.68], [10.53, 3.98, 10.15], [9.56, 0.96, 10.21], [11.53, 6.98, 10.22], [8.52, 7.93, 10.25], [7.54, 5.0, 10.21], [5.5, 3.94, 11.69], [8.49, 2.84, 11.7], [12.61, 5.01, 11.71], [9.75, 5.75, 11.98], [11.12, 2.41, 12.22], [8.63, 7.75, 13.26], [7.52, 4.99, 13.13], [9.69, 0.45, 13.81], [11.37, 7.52, 13.8], [11.8, 4.58, 14.14], [9.22, 3.4, 14.18], [9.86, 5.67, 15.5], [11.15, 2.39, 15.54], [6.98, 4.48, 15.74], [9.02, 8.6, 15.68], [8.0, 1.51, 15.69], [11.96, 4.54, 17.19], [10.0, 0.54, 17.2], [10.99, 7.54, 17.2], [7.99, 6.57, 17.22], [9.02, 3.54, 17.19], [9.99, 5.54, 18.76], [11.01, 2.53, 18.77], [8.99, 8.55, 18.8], [8.0, 1.54, 18.8], [7.0, 4.54, 18.81], [6.0, 2.53, 20.36], [12.0, 4.54, 20.35], [10.01, 0.53, 20.35], [7.99, 6.54, 20.38], [9.01, 3.53, 20.37], [11.0, 2.52, 21.93], [9.97, 5.53, 21.94], [8.0, 1.54, 21.94], [9.0, 8.53, 21.95], [7.03, 4.54, 21.95], [6.0, 2.52, 23.45], [9.97, 0.47, 23.46], [12.04, 4.57, 23.46], [7.9, 6.64, 23.61], [9.11, 3.41, 23.61], [6.33, -3.67, 14.01]]}, "run_times": ["search for forms and paths on the learned potential PET-MAD, 21 runs (128 to 165 atoms): 2 to 1,031 s each on 8 vCPUs (AMD EPYC, Intel Xeon).", "search for forms and paths on the learned potential PET-MAD (165 atoms): 3,498 s on 16 vCPUs (Intel Xeon).", "force constants on the learned potential PET-MAD, from which DFT's optimiser starts, 11 runs (164 to 165 atoms): 36 to 146 s each on 8 vCPUs (AMD EPYC, Intel Xeon).", "r²SCAN relaxations of forms, paths and saddles in the DFT code, 15 runs (164 to 165 atoms): 39 to 239 s each on one H100.", "r²SCAN single point, with a search for lower electronic states, in the DFT code, 15 runs (128 to 165 atoms): 40 to 58 s each on one H100.", "PBEsol stresses of the perfect crystal, for its lattice, in the DFT code (1 atoms): 4 s on 16 vCPUs (AMD EPYC).", "PBEsol single point, with a search for lower electronic states, in the DFT code, 8 runs (128 to 165 atoms): 16 to 34 s each on one H100.", "RPBE stresses of the perfect crystal, for its lattice, in the DFT code (1 atoms): 5 s on 16 vCPUs (AMD EPYC).", "RPBE single point, with a search for lower electronic states, in the DFT code, 8 runs (128 to 165 atoms): 16 to 37 s each on one H100.", "r²SCAN relaxations of forms, paths and saddles in the DFT code, 14 runs (128 to 129 atoms): 127 to 3,894 s each on 8 vCPUs (AMD EPYC, AMD EPYC 9755, Intel Xeon).", "r²SCAN single point, with a search for lower electronic states, in the DFT code (128 atoms): 533 s on 16 vCPUs (AMD EPYC).", "PBEsol single point, with a search for lower electronic states, in the DFT code (128 atoms): 125 s on 16 vCPUs (AMD EPYC).", "RPBE single point, with a search for lower electronic states, in the DFT code (128 atoms): 130 s on 16 vCPUs (AMD EPYC)."]}